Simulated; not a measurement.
{"formula": "RbCe2S6", "space_group": "Immm", "property": "band gap", "method": {"name": "HSE06, without phonons or spin–orbit coupling", "program": "The DFT code, with its own PAW data", "known_error": "We have no test on such magnets, and in our tests on 44 magnetic insulators of 3d metals HSE06 missed the measured gap by 0.7 eV on average."}, "notes": ["The remaining notes are on the crystal's structure and ground state.", "r²SCAN leaves the 4f electron of trivalent Ce at the Fermi level, which can make an insulator a metal. A partly filled 4f shell has several states in r²SCAN, and a calculation can end in one that is up to 0.1 eV per atom above the lowest.", "r²SCAN+rVV10 can give a metal moments that are too large, or that the real one lacks, and can choose the wrong order."], "caution": "The crystal's structure or ground state is in some doubt; see the notes after the results.", "values": {"band_gap_eV": 0.82, "gap_type": null, "least_direct_gap_eV": null, "sizes_of_the_largest_moments_within_atomic_spheres_μB": {"Ce": 0.98}}, "structure": {"cell": {"a": 4.086, "b": 5.452, "c": 20.947}, "sites": [["Rb", "2a", 0, 0, 0], ["Ce", "4j", 0.5, 0, 0.3148], ["S", "4i", 0, 0, 0.2232], ["S", "8l", 0, 0.1906, 0.3976]], "relaxed_in": "r²SCAN+rVV10", "starting_structure": "a guess, made by putting other elements into another crystal's structure, and relaxing or resizing it with learned potentials"}, "ground_state": {"method": "r²SCAN+rVV10", "program": "dft", "energy_above_hull_meV_per_atom": 0, "band_gap_eV": 0.0, "magnetic_order": "ferromagnetic", "kind_of_order_is_decided_in_this_method": false}, "notes_on_the_results": {"notes": ["By itself the majority spin has a gap of 0.82 eV, and the minority spin one of 1.41.", "The band edges were sought over the whole zone, but the least direct gap wasn't.", "HSE06's state is the lowest that the DFT code found in a search among other orbitals, spin states and valences, in the ground state's cell and magnetic order.", "It lies 9.6 meV per atom below the state that HSE06 reaches without a search, which has no gap.", "Atoms of Ce whose moments are alike in size in r²SCAN+rVV10, at about 0.54 μB, have from 0.02 to 0.98 μB in it.", "Its electrons have less symmetry than the structure, which wasn't relaxed in that state.", "A distortion would probably widen the gap.", "The search can miss a lower state, and doesn't try orders of the charges or orbitals that need a larger cell.", "The gap is from a k-mesh of 64 points, and changes by under 1% on one of 242.", "The structure was relaxed as a metal's, since r²SCAN+rVV10 leaves it no gap.", "The remaining notes are on the crystal's structure and ground state.", "The magnetic order is undecided, since the lowest states are too close to rank with confidence."]}, "run_times": {"this_property": ["HSE06 single point (9 atoms, 64 k-points, spin-polarised): 32 s on 16 vCPUs (Intel Xeon).", "HSE06 search for a lower state of the electrons (9 atoms, 64 k-points, spin-polarised): 15 min on 16 vCPUs (Intel Xeon).", "HSE06 single point with a search for the band edges (9 atoms, 64 k-points, spin-polarised): 57 s on 16 vCPUs (Intel Xeon).", "HSE06 single point with a search for the band edges, on a denser k-mesh (9 atoms, 242 k-points, spin-polarised): 2.9 min on 16 vCPUs (Intel Xeon).", "Together these used 5.2 vCPU-hours."]}}